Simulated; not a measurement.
{"formula": "Li2PuAt6", "space_group": "P-31m", "property": "magnetic ordering temperature, exchange couplings and magnons", "method": {"name": "r²SCAN linear response, with a classical Monte Carlo", "program": "The DFT code and UppASD 6.0.2", "known_error": "Our tests had too few crystals with such spins to give its error."}, "notes": ["These values belong to the calculated collinear order, which may well not be the real one, and another order would have others.", "The spins are turned slightly, with all the electrons free to relax, and the energy is mapped on E = −Σ J e·e over pairs of unit vectors, so a positive J favours parallel spins.", "The response is on a k-mesh of 48 points, with 192 empty bands and a smearing of 0.05 eV.", "The Curie–Weiss temperature is much rougher than an ordering temperature, and can have the wrong sign where couplings compete.", "With the same couplings, quantum spins S would have mean-field and Curie–Weiss temperatures (S + 1)/S times as large as these classical ones.", "The remaining notes are on the crystal's structure and ground state.", "Nearly all the compounds of At from which the hull is built are copies of like elements' compounds, so a missing competing phase is likelier than usual.", "Spin–orbit coupling, left out unless a result names it, is strong in At. In our r²SCAN tests it raised four astatides' formation energies by 0.2 eV per At atom, lowered KAtF₄'s by as much, and narrowed the astatides' gaps by up to 0.9 eV.", "A partly filled 5f shell has several states in r²SCAN, and a calculation can end in one that is up to 0.1 eV per atom above the lowest, with another gap and another ranking of the magnetic orders.", "The ground state's band edges weren't searched for again with spin–orbit coupling, so its gap with that may be too wide. The ground state's two gaps alone don't show whether spin–orbit coupling has inverted the bands.", "With spin–orbit coupling a gap in r²SCAN+rVV10 is usually too narrow, unless the bands are inverted, so it needn't be nearer the real one than the gap without.", "r²SCAN+rVV10 can choose the wrong magnetic order, or give one to a crystal that really has none."], "caution": "Some of these results are doubtful; see the notes after them.", "structure": {"cell": {"a": 7.525, "c": 7.065}, "sites": [["Li", "2c", "1/3", "2/3", 0], ["Pu", "1a", 0, 0, 0], ["At", "6k", 0.3359, 0, 0.2541]], "relaxed_in": "r²SCAN+rVV10", "starting_structure": "a guess, made by putting other elements into a structure that a learned potential had relaxed, and scaling its cell"}, "values": {"neel_temperature_K": null}, "ground_state": {"method": "r²SCAN+rVV10", "program": "dft", "energy_above_hull_meV_per_atom": 18, "magnetic_order": "antiferromagnetic"}, "notes_on_the_results": {"notes": ["Because of the f moments of Pu, none of the figures below is given as a value.", "In this calculation it is an insulator, with a gap of 0.47 eV. That is judged on a k-mesh, between whose points so narrow a gap may close. Its spins are Pu 4.06 μB, with what they induce around them. Spin–orbit coupling is left out, and the functional describes the f moments of Pu badly, so what follows may be far from the truth.", "The chief couplings in meV, each with the first atom's number of such neighbours and how their spins lie: Pu–Pu −0.81 (2 at 7.06 Å, parallel), −0.48 (4 at 7.52 Å, opposed), +0.17 (2 at 7.52 Å, parallel), −1.35 (4 at 10.32 Å, opposed), −0.47 (2 at 10.32 Å, parallel), −0.02 (6 at 10.32 Å, 67% opposed).", "All of one atom's couplings add up to: Pu +3.12 meV. In such a sum each counts as positive where it favours this order. The model fades them out between 7 and 14 Å, and each sum is of the faded ones, though the chief couplings are given whole. Pairs that the crystal's symmetry relates have different couplings in this order, which no Heisenberg model on a rigid lattice would give. One cause may be that the order strains the cell, so that the pairs' lengths differ from those listed by up to 0.07 Å. The couplings are therefore averaged, and then add up to: Pu +0.08 meV. In the model, parallel spins lie 3.4 meV per spin above this order, with the structure held.", "Cooled in UppASD, the model ends in a spiral or canted state, 1.8 meV per spin below this order. That gain is 97.9% of the cooled state's energy. In that state the Pu–Pu pairs at 7.06 Å that are parallel in this order have a mean cosine of 0.00, and the Pu–Pu pairs at 10.32 Å that are opposed in this order have a mean cosine of 0.00. That is for the averaged couplings. With those that were calculated, a small turn lowers this order's energy markedly, so a canted state or another order may lie lower.", "In a classical Monte Carlo (UppASD) the cooled state orders at 9.1 K, against 14 K in mean field. That state isn't the collinear order that was calculated. Couplings from small turns may not hold so far from the calculated order, so they suggest only that turning some spins would lower it. The order's stiffness depends on distant couplings, which fade out of the model between 7 and 14 Å, so the Monte Carlo's figure is rough. The Curie–Weiss temperature is −26 K for these classical spins.", "In our tests this response put near neighbours' couplings up to about 4 meV too far in favour of the order that it started from. With couplings as weak as these, that can decide whether the order is stable, and raise its temperature and its magnons' energies and speeds.", "The remaining notes are on the crystal's structure and ground state.", "The ground state's moments on plutonium are the spins alone, without the orbital moments that spin–orbit coupling brings. The real moments on plutonium, and their order, may be quite different, or they may vanish.", "In its magnetic order, a distortion strains the crystal by up to 0.8% and shifts atoms by up to 0.02 Å, which is averaged out in the structure that is given.", "In r²SCAN+rVV10, a gap as narrow as this crystal's is often half the real one, or less."]}, "run_times": {"this_property": ["r²SCAN single point (18 atoms, 24 k-points, spin-polarised, light settings): 42 s on 16 vCPUs (Intel Xeon).", "r²SCAN single point with exchange couplings (18 atoms, 48 k-points, spin-polarised): 15 min on 32 vCPUs (Intel Xeon).", "UppASD, classical Heisenberg Monte Carlo temperature scan with the model's ground state (2 spins and 26 couplings per cell, supercells of some thousands of spins): 30 s on 16 vCPUs (AMD EPYC).", "Together these used 8.2 vCPU-hours."]}}